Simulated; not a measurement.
{"series": "Pairs of P on a site of Si with a defect on a site of C in 4H-SiC, at the charge +2", "what_changes": "the partner", "about": "These values are gathered from the members' own records, and the series may have further members that aren't given here. A pair of members is compared in the methods that have both. The methods disagree on it if two put it in opposite orders, each by more than any stated margin, and it's otherwise too close to tell if one is within that margin. Signs are counted likewise. A percentage is null where the mean size is within the margin. Agreement between methods doesn't show that they're right.", "quantities": [{"quantity": "the relaxation volume with the Fermi level tied to the conduction band's edge, in Å³", "methods_and_checks": ["Plane-wave PAW DFT, from supercells' stresses, with each method on its own lattice. Against measurements, and as a share of their mean size, HSE06 missed the volumes of 12 dopants in Si, Ge, GaAs and diamond by 20% on average, the pressure shifts of 16 levels in Si, Ge, GaAs and InP by 19%, and the traceless dipoles of 6 defects in Si and diamond by 26%, with every clear sign right. Most of those levels' shifts are largely the band's own. No other host was checked, and so no oxide or nitride."], "members": [{"member": "Cl on a site of C", "HSE06": 11.1, "DD-r²SCAN": 11.4, "r²SCAN": 11.6}, {"member": "F on a site of C", "HSE06": 4.6, "DD-r²SCAN": 4.8, "r²SCAN": 5.0}, {"member": "N on a site of C", "note": "In the search this pair lay above its separated parts at every Fermi level, so it isn't bound, and would last only while they can't move.", "HSE06": -4.1, "DD-r²SCAN": -3.9, "r²SCAN": -3.8}, {"member": "O on a site of C", "HSE06": 0.4, "DD-r²SCAN": 0.6, "r²SCAN": 0.7}, {"member": "P on a site of C", "note": "In the search this pair lay above its separated parts at every Fermi level, so it isn't bound, and would last only while they can't move.", "HSE06": 10.0, "DD-r²SCAN": 10.4, "r²SCAN": 10.5}, {"member": "S on a site of C", "note": "In the search this pair lay above its separated parts at every Fermi level, so it isn't bound, and would last only while they can't move.", "HSE06": 9.5, "DD-r²SCAN": 9.8, "r²SCAN": 9.9}], "agreement": {"margin": 0.7, "all methods": {"on_each_member's_sign": {"agree": 5, "disagree": 0, "too_close_to_tell": 1}, "on_each_pair's_order": {"agree": 14, "disagree": 0, "too_close_to_tell": 1}}, "DD-r²SCAN against HSE06": {"on_each_member's_sign": {"agree": 5, "disagree": 0, "too_close_to_tell": 1}, "on_each_pair's_order": {"agree": 14, "disagree": 0, "too_close_to_tell": 1}, "mean_difference": 0.267, "mean_absolute_difference_as_percent_of_the_mean_size": 4.0, "mean_absolute_difference_in_changes_between_members_as_percent_of_their_mean_size": 1.3}, "r²SCAN against HSE06": {"on_each_member's_sign": {"agree": 5, "disagree": 0, "too_close_to_tell": 1}, "on_each_pair's_order": {"agree": 14, "disagree": 0, "too_close_to_tell": 1}, "mean_difference": 0.4, "mean_absolute_difference_as_percent_of_the_mean_size": 6.0, "mean_absolute_difference_in_changes_between_members_as_percent_of_their_mean_size": 1.5}}}]}